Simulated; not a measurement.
{"material": "amorphous Si₇₁Sc₁₆Mg₁₃ oxide", "family": "silicate, aluminate and oxynitride glasses", "design": {"Al": 0, "Mg": 13, "Sr": 0, "La": 0, "Y": 0, "Sc": 16, "Ta": 0, "Ti": 0, "nitrogen": 0}, "nominal_atomic_percent": {"Si": 25.45, "Sc": 5.74, "Mg": 4.66, "O": 64.16}, "method": "One small cell of this glass, which a learned potential quenched from the melt. r²SCAN in the DFT code relaxed the atoms without spin, in a cell whose volume the potential had set, and HSE06 was run on the result. A gap lies between a cell's highest filled and lowest empty levels at Γ, so tail and defect states count. The formation energy is from the elements' crystals and O₂ and N₂ molecules, with no correction. The quench is many orders of magnitude faster than any real melt's, and the glass has no hydrogen or pores, so a deposited film may be denser or lighter. This composition may crystallise or unmix when it is really melted.", "check_against_measurements": "None of these values has been checked against measurements.", "atoms_in_the_cell": {"Mg": 4, "O": 50, "Sc": 4, "Si": 20}, "shows_crystalline_order": false, "formation_energy_ev_per_atom": -2.985, "r2scan_gap_ev": 4.727, "hse06_gap_ev": 6.062, "relaxation": {"converged": true, "steps": 7, "energy_change_ev": -0.101, "largest_force_left_ev_per_angstrom": 0.05}, "structure_from_the_learned_potential": {"cubic_cell_side_angstrom": 10.331, "positions_angstrom": {"Mg": [[9.873, 3.337, 4.256], [8.396, 3.794, 6.871], [2.893, 8.497, 5.569], [3.719, 1.055, 4.186]], "O": [[4.487, 9.157, 7.311], [3.793, 0.749, 1.294], [8.073, 7.124, 4.565], [9.818, 5.557, 3.121], [6.267, 1.582, 0.705], [2.614, 6.773, 6.287], [5.459, 2.716, 8.745], [5.742, 7.543, 3.439], [4.367, 5.759, 7.994], [1.389, 2.154, 8.046], [7.562, 3.779, 10.221], [6.427, 7.382, 7.925], [2.175, 9.947, 6.887], [4.188, 1.298, 6.342], [9.37, 10.068, 0.993], [7.255, 1.79, 6.376], [5.555, 1.196, 3.297], [5.675, 6.371, 5.688], [5.86, 3.706, 4.633], [9.359, 0.317, 7.23], [6.512, 8.875, 5.703], [3.842, 9.283, 3.929], [0.092, 9.322, 3.285], [1.784, 4.834, 7.92], [7.885, 1.764, 8.887], [9.665, 3.948, 8.483], [9.772, 5.019, 0.515], [8.685, 7.634, 2.05], [1.794, 0.716, 4.593], [6.886, 9.977, 8.029], [1.399, 0.504, 0.076], [3.571, 0.694, 8.98], [7.883, 9.88, 3.218], [0.576, 1.412, 2.347], [1.203, 3.988, 2.207], [3.776, 7.706, 1.686], [3.533, 4.994, 1.47], [6.699, 4.65, 7.359], [3.392, 3.008, 3.17], [1.405, 6.537, 1.513], [9.688, 1.265, 4.634], [9.809, 2.363, 0.27], [5.622, 9.461, 1.737], [0.192, 3.338, 6.177], [8.382, 4.382, 5.068], [3.64, 4.211, 6.145], [7.244, 5.331, 2.885], [7.984, 2.762, 3.231], [2.718, 2.778, 0.382], [3.019, 6.189, 3.676]], "Sc": [[0.71, 1.044, 6.493], [5.329, 2.973, 6.811], [4.086, 4.613, 4.254], [7.452, 1.115, 4.246]], "Si": [[9.172, 3.729, 10.066], [6.675, 2.475, 9.744], [6.521, 7.497, 4.831], [7.288, 4.053, 3.933], [5.829, 5.988, 7.316], [5.375, 0.731, 1.744], [0.379, 5.325, 1.774], [2.936, 6.409, 2.087], [4.691, 8.566, 2.733], [8.432, 6.439, 3.127], [7.901, 0.826, 7.586], [6.073, 8.834, 7.292], [3.026, 5.47, 7.073], [0.484, 0.526, 3.698], [9.041, 9.205, 2.357], [0.07, 0.994, 0.848], [2.873, 1.183, 0.022], [3.576, 0.224, 7.433], [0.788, 3.584, 7.685], [2.745, 3.58, 1.79]]}}, "structure_relaxed_by_dft": {"cubic_cell_side_angstrom": 10.331, "positions_angstrom": {"Mg": [[9.862, 3.341, 4.27], [8.435, 3.884, 6.854], [2.88, 8.472, 5.574], [3.706, 1.016, 4.194]], "O": [[4.487, 9.149, 7.339], [3.796, 0.765, 1.284], [8.055, 7.158, 4.547], [9.81, 5.639, 3.124], [6.282, 1.552, 0.701], [2.612, 6.773, 6.337], [5.503, 2.699, 8.739], [5.734, 7.539, 3.442], [4.394, 5.747, 8.012], [1.391, 2.14, 8.018], [7.582, 3.749, 10.237], [6.456, 7.394, 7.921], [2.189, 9.947, 6.887], [4.213, 1.288, 6.357], [9.376, 10.066, 0.96], [7.264, 1.838, 6.375], [5.534, 1.188, 3.28], [5.67, 6.389, 5.705], [5.855, 3.719, 4.576], [9.344, 0.32, 7.171], [6.488, 8.884, 5.705], [3.828, 9.262, 3.916], [0.049, 9.333, 3.279], [1.816, 4.808, 7.941], [7.933, 1.742, 8.901], [9.686, 3.94, 8.496], [9.777, 4.994, 0.539], [8.643, 7.666, 2.03], [1.777, 0.69, 4.599], [6.873, 10.009, 8.006], [1.42, 0.46, 0.037], [3.599, 0.744, 8.972], [7.869, 9.95, 3.157], [0.625, 1.366, 2.32], [1.162, 3.993, 2.295], [3.775, 7.672, 1.677], [3.535, 4.929, 1.584], [6.711, 4.662, 7.35], [3.316, 2.943, 3.236], [1.426, 6.503, 1.506], [9.682, 1.294, 4.603], [9.857, 2.35, 0.265], [5.598, 9.442, 1.733], [0.177, 3.358, 6.188], [8.375, 4.423, 5.04], [3.653, 4.224, 6.148], [7.244, 5.348, 2.848], [7.99, 2.791, 3.206], [2.649, 2.765, 0.429], [3.014, 6.206, 3.707]], "Sc": [[0.709, 1.019, 6.495], [5.357, 2.972, 6.818], [4.062, 4.615, 4.249], [7.434, 1.15, 4.21]], "Si": [[9.193, 3.715, 10.069], [6.713, 2.44, 9.745], [6.502, 7.51, 4.84], [7.288, 4.081, 3.903], [5.844, 6.003, 7.328], [5.373, 0.708, 1.732], [0.369, 5.33, 1.802], [2.938, 6.382, 2.112], [4.675, 8.542, 2.723], [8.401, 6.476, 3.112], [7.907, 0.842, 7.565], [6.075, 8.843, 7.295], [3.047, 5.482, 7.102], [0.473, 0.526, 3.693], [9.019, 9.227, 2.326], [0.105, 0.963, 0.827], [2.869, 1.186, 0.011], [3.584, 0.212, 7.441], [0.807, 3.581, 7.678], [2.698, 3.533, 1.855]]}}, "run_times": ["a learned potential's quench at 7 K/ps in LAMMPS, 4 melts to a run, 4 runs (399 to 402 atoms): 3,317 to 3,992 s each on 4 vCPUs (AMD EPYC, Intel Xeon).", "a learned potential's quench of 6 small cells in LAMMPS (78 atoms): 178 s on 4 vCPUs (AMD EPYC).", "r²SCAN relaxation, 6 runs (78 to 81 atoms): 31 to 100 s each on 16 vCPUs (Intel Xeon).", "r²SCAN single point, 6 runs (78 to 81 atoms): 7 to 12 s each on 16 vCPUs (Intel Xeon).", "HSE06 single point, 6 runs (78 to 81 atoms): 16 to 39 s each on 16 vCPUs (Intel Xeon)."]}